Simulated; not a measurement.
{"material": "amorphous Si₅₇Al₄₃ oxynitride with 36% N", "family": "silicate, aluminate and oxynitride glasses", "design": {"Al": 43, "Mg": 0, "Sr": 0, "La": 0, "Y": 0, "Sc": 0, "Ta": 0, "Ti": 0, "nitrogen": 36}, "nominal_atomic_percent": {"Si": 22.68, "Al": 17.11, "O": 38.53, "N": 21.67}, "method": "One small cell of this glass, which a learned potential quenched from the melt. r²SCAN in the DFT code relaxed the atoms without spin, in a cell whose volume the potential had set, and HSE06 was run on the result. A gap lies between a cell's highest filled and lowest empty levels at Γ, so tail and defect states count. The formation energy is from the elements' crystals and O₂ and N₂ molecules, with no correction. The quench is many orders of magnitude faster than any real melt's, and the glass has no hydrogen or pores, so a deposited film may be denser or lighter. This composition may crystallise, unmix or lose nitrogen when it is really melted.", "check_against_measurements": "None of these values has been checked against measurements.", "atoms_in_the_cell": {"Al": 14, "N": 18, "O": 32, "Si": 19}, "shows_crystalline_order": false, "formation_energy_ev_per_atom": -2.257, "r2scan_gap_ev": 3.992, "hse06_gap_ev": 4.947, "relaxation": {"converged": true, "steps": 6, "energy_change_ev": -0.075, "largest_force_left_ev_per_angstrom": 0.012}, "structure_from_the_learned_potential": {"cubic_cell_side_angstrom": 9.987, "positions_angstrom": {"Al": [[4.784, 3.733, 3.661], [7.022, 0.186, 6.942], [1.736, 5.165, 4.133], [9.245, 5.146, 5.243], [1.454, 1.907, 1.901], [2.394, 1.308, 6.815], [0.104, 2.396, 4.708], [7.116, 2.129, 3.096], [8.553, 5.474, 9.152], [4.561, 1.433, 1.805], [7.244, 8.125, 5.125], [1.145, 4.801, 0.236], [6.656, 4.007, 1.005], [4.126, 3.699, 7.593]], "N": [[9.168, 8.318, 2.093], [7.597, 3.898, 9.397], [0.053, 4.339, 3.74], [2.039, 0.912, 8.618], [2.458, 5.946, 0.68], [7.303, 1.993, 7.152], [8.515, 9.061, 6.537], [4.611, 0.375, 0.31], [9.751, 9.151, 9.298], [5.825, 2.436, 4.71], [5.57, 2.969, 2.092], [6.677, 8.643, 0.73], [9.693, 6.549, 8.087], [1.425, 6.77, 3.241], [6.694, 7.876, 3.348], [1.215, 5.513, 6.009], [0.959, 8.388, 6.874], [7.546, 4.524, 5.659]], "O": [[4.443, 0.639, 3.343], [8.945, 6.876, 4.584], [0.716, 3.399, 1.299], [0.763, 0.976, 6.008], [7.15, 1.262, 9.784], [2.636, 6.671, 8.029], [9.92, 3.406, 6.2], [0.993, 4.276, 8.582], [6.159, 9.413, 8.204], [7.258, 6.599, 9.081], [1.145, 1.749, 3.527], [6.198, 9.807, 5.382], [0.27, 9.087, 4.288], [8.036, 3.515, 2.162], [3.134, 4.219, 3.764], [6.309, 6.966, 6.009], [4.676, 7.208, 9.595], [2.517, 3.161, 6.785], [0.541, 0.681, 0.958], [4.049, 7.177, 2.517], [4.099, 4.712, 8.98], [2.973, 2.012, 1.017], [7.401, 0.494, 2.559], [4.945, 4.593, 6.355], [6.159, 5.932, 1.423], [4.287, 2.167, 8.38], [5.577, 5.431, 3.962], [3.767, 0.83, 5.886], [9.449, 1.914, 8.772], [1.807, 8.469, 1.279], [9.484, 5.373, 0.885], [8.315, 2.136, 4.561]], "Si": [[1.162, 4.07, 7.0], [0.159, 9.436, 5.841], [3.47, 1.309, 9.484], [7.252, 2.836, 5.696], [6.194, 7.136, 0.119], [4.981, 0.87, 4.847], [9.509, 4.217, 2.148], [6.119, 5.43, 5.666], [6.129, 9.947, 9.713], [7.844, 2.357, 8.751], [9.448, 8.232, 7.879], [0.276, 8.948, 0.958], [9.978, 7.667, 3.519], [5.575, 6.721, 2.867], [2.481, 7.099, 1.943], [1.237, 6.756, 7.217], [0.465, 0.756, 9.219], [3.488, 6.145, 9.319], [7.481, 8.899, 2.21]]}}, "structure_relaxed_by_dft": {"cubic_cell_side_angstrom": 9.987, "positions_angstrom": {"Al": [[4.781, 3.734, 3.663], [7.02, 0.187, 6.94], [1.742, 5.163, 4.141], [9.233, 5.164, 5.227], [1.47, 1.918, 1.902], [2.407, 1.304, 6.82], [0.112, 2.383, 4.699], [7.108, 2.128, 3.1], [8.528, 5.485, 9.156], [4.552, 1.415, 1.814], [7.223, 8.134, 5.137], [1.139, 4.806, 0.232], [6.636, 3.985, 0.993], [4.148, 3.7, 7.596]], "N": [[9.171, 8.327, 2.09], [7.584, 3.901, 9.389], [0.055, 4.33, 3.752], [2.045, 0.926, 8.617], [2.459, 5.947, 0.673], [7.294, 1.989, 7.159], [8.52, 9.071, 6.542], [4.622, 0.384, 0.312], [9.737, 9.165, 9.296], [5.837, 2.432, 4.7], [5.558, 2.961, 2.097], [6.687, 8.645, 0.717], [9.687, 6.549, 8.114], [1.421, 6.765, 3.245], [6.683, 7.897, 3.355], [1.187, 5.51, 6.01], [0.946, 8.374, 6.879], [7.55, 4.522, 5.672]], "O": [[4.434, 0.625, 3.353], [8.944, 6.882, 4.574], [0.728, 3.416, 1.323], [0.777, 0.964, 6.01], [7.149, 1.261, 9.78], [2.63, 6.638, 8.019], [9.932, 3.368, 6.21], [0.997, 4.275, 8.576], [6.156, 9.415, 8.197], [7.223, 6.598, 9.054], [1.162, 1.737, 3.525], [6.203, 9.805, 5.377], [0.248, 9.092, 4.285], [8.026, 3.521, 2.167], [3.133, 4.213, 3.778], [6.328, 6.957, 6.022], [4.655, 7.228, 9.601], [2.532, 3.165, 6.782], [0.562, 0.687, 0.947], [4.045, 7.176, 2.523], [4.121, 4.718, 8.975], [2.98, 2.019, 1.013], [7.401, 0.488, 2.569], [4.942, 4.592, 6.342], [6.16, 5.959, 1.413], [4.306, 2.168, 8.379], [5.587, 5.431, 3.958], [3.784, 0.828, 5.903], [9.446, 1.92, 8.766], [1.804, 8.464, 1.277], [9.48, 5.376, 0.895], [8.322, 2.127, 4.558]], "Si": [[1.17, 4.058, 6.991], [0.172, 9.431, 5.841], [3.48, 1.316, 9.48], [7.258, 2.828, 5.698], [6.186, 7.147, 0.105], [4.986, 0.871, 4.845], [9.502, 4.222, 2.159], [6.125, 5.43, 5.664], [6.131, 9.951, 9.705], [7.832, 2.355, 8.756], [9.445, 8.229, 7.88], [0.281, 8.962, 0.957], [9.976, 7.667, 3.519], [5.577, 6.723, 2.864], [2.475, 7.09, 1.945], [1.232, 6.748, 7.222], [0.47, 0.768, 9.213], [3.49, 6.144, 9.309], [7.472, 8.9, 2.202]]}}, "run_times": ["a learned potential's quench at 7 K/ps in LAMMPS, 4 melts to a run, 4 runs (397 to 402 atoms): 5,010 to 5,038 s each on 4 vCPUs (AMD EPYC).", "a learned potential's quench of 6 small cells in LAMMPS (78 atoms): 215 s on 4 vCPUs (AMD EPYC).", "r²SCAN relaxation, 6 runs (78 to 83 atoms): 15 to 22 s each on 16 vCPUs (AMD EPYC, Intel Xeon).", "r²SCAN single point, 6 runs (78 to 83 atoms): 5 to 7 s each on 16 vCPUs (AMD EPYC, Intel Xeon).", "HSE06 single point, 6 runs (78 to 83 atoms): 11 to 36 s each on 16 vCPUs (AMD EPYC, Intel Xeon)."]}